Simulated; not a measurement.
{"formula": "MnRu4Al3", "space_group": "P4/mmm", "property": "orbital make-up of the electronic states", "method": {"name": "r²SCAN, with Löwdin's projections of the states", "program": "our DFT code", "known_error": "In our tests on 61 crystals, our DFT code and VASP agreed within 0.05 eV on a centre and 1 point on a share nine times in ten, but another choice of orbitals often changes a share by 10 to 60% of itself, and typically moves a centre by 0.1 eV, or by 0.3 for an early metal's d and 0.7 for a metal's p."}, "notes": ["Our DFT code projects the states on free atoms' orbitals, made orthogonal by Löwdin's method, and our own script averages over energy, so counts and shares are approximate.", "A shell's centre is the mean energy of the middle 80% of its filled states, over all its element's atoms, and its marks are the means around their 10% and 90% points. Its count includes its share of the bonds, so a formally empty shell has one too.", "Energies are from the Fermi level, and states are counted down to −12 eV, or −17 for Al 3p. A shell may have gaps between its marks, so its centre is a mean and needn't be a level. Weight in a distant band can pull a mark far out, and the centre too.", "Densities of states are of both spins, and are converged to about 5%, except beside narrow peaks and in dips. Those at the Fermi level are averaged over about 0.1 eV, so beside a steep edge they take in its tail.", "The rest of the states lies in shells that aren't named, such as most elements' outer s, or in no orbital, as between the atoms. Most metals' empty p shells aren't projected on, so their neighbours' counts and shares take in part of that weight.", "The remaining notes are on the crystal's structure and ground state.", "r²SCAN can give a metal moments that are too large, or that the real one lacks, and can choose the wrong order."], "structure": {"cell": {"a": 4.207, "c": 5.962}, "sites": [["Mn", "1a", 0, 0, 0], ["Ru", "4i", 0, 0.5, 0.2486], ["Al", "1b", 0, 0, 0.5], ["Al", "1c", 0.5, 0.5, 0], ["Al", "1d", 0.5, 0.5, 0.5]], "relaxed_in": "r²SCAN", "starting_structure": "a guess, made by putting other elements into another crystal's structure, and relaxing or resizing it with learned potentials"}, "values": {"filled_shells": {"Mn 3d": {"electrons_per_atom": 5.5, "centre_eV": -2.61, "lower_mark_eV": -4.5, "upper_mark_eV": -1.0}, "Ru 4d": {"electrons_per_atom": 7.5, "centre_eV": -2.31, "lower_mark_eV": -4.8, "upper_mark_eV": -0.6}, "Al 3p": {"electrons_per_atom": 2.1, "centre_eV": -3.6, "lower_mark_eV": -6.8, "upper_mark_eV": -0.9}}, "states_at_the_fermi_level_per_eV_per_atom": 0.54, "mean_states_per_eV_per_atom_in_ranges_from_the_fermi_level": {"−1.5 to 0 eV": 1.21, "−0.3 to 0 eV": 0.64, "0 to 0.3 eV": 0.47, "0 to 1.5 eV": 0.37}, "shares_at_the_fermi_level_percent": {"Ru 4d": 80, "Al 3p": 8, "Mn 3d": 5, "the rest": 6}, "states_at_the_fermi_level_per_eV_per_atom_of_its_element": {"Mn 3d": 0.23, "Ru 4d": 0.86, "Al 3p": 0.12}}, "ground_state": {"method": "r²SCAN", "program": "our DFT code", "energy_above_hull_meV_per_atom": 0, "magnetic_order": "antiferromagnetic"}, "notes_on_the_results": {"notes": ["Within 1.5 eV of the Fermi level the density of states, per eV and atom and averaged over about 0.1 eV, is highest (1.66) at −1.20 eV. It stays above half of that from −2.12 to −0.33 eV, which reaches beyond those 1.5 eV. Within 1.5 eV of the Fermi level it is lowest (0.21) at the upper end of that range."]}, "run_times": {"this_property": ["Our DFT code, r²SCAN single point with density of states (16 atoms, 270 k-points, 1,408-point k-mesh for the density of states, spin-polarised): 67 s on 16 vCPUs (AMD EPYC)."]}}